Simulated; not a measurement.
{"series": "Pairs of Ta on a site of Zr with a defect on a site of Zr in monoclinic ZrO2, at the charge +1", "what_changes": "the partner", "about": "These values are gathered from the members' own records, and the series may have further members that aren't given here. A pair of members is compared in the methods that have both. The methods disagree on it if two put it in opposite orders, each by more than any stated margin, and it's otherwise too close to tell if one is within that margin. Signs are counted likewise. A percentage is null where the mean size is within the margin. Agreement between methods doesn't show that they're right.", "quantities": [{"quantity": "the relaxation volume with the Fermi level tied to the conduction band's edge, in Å³", "methods_and_checks": ["Plane-wave PAW DFT, from supercells' stresses, with each method on its own lattice. Against measurements, and as a share of their mean size, HSE06 missed the volumes of 12 dopants in Si, Ge, GaAs and diamond by 20% on average, the pressure shifts of 16 levels in Si, Ge, GaAs and InP by 19%, and the traceless dipoles of 6 defects in Si and diamond by 26%, with every clear sign right. Most of those levels' shifts are largely the band's own. No other host was checked, and so no oxide or nitride."], "members": [{"member": "Ge on a site of Zr", "HSE06": -8.4, "DD-r²SCAN": -8.2, "r²SCAN": -7.9}, {"member": "Sc on a site of Zr", "HSE06": -5.1, "DD-r²SCAN": -5.7, "HSEsol": -5.2}, {"member": "Si on a site of Zr", "HSE06": -5.9, "DD-r²SCAN": -5.1, "r²SCAN": -5.1}, {"member": "Y on a site of Zr", "HSE06": 2.5, "DD-r²SCAN": 2.3, "HSEsol": 2.1}], "agreement": {"margin": 0.7, "all methods": {"on_each_member's_sign": {"agree": 4, "disagree": 0}, "on_each_pair's_order": {"agree": 5, "disagree": 0, "too_close_to_tell": 1}}, "DD-r²SCAN against HSE06": {"on_each_member's_sign": {"agree": 4, "disagree": 0}, "on_each_pair's_order": {"agree": 5, "disagree": 0, "too_close_to_tell": 1}, "mean_difference": 0.05, "mean_absolute_difference_as_percent_of_the_mean_size": 8.2, "mean_absolute_difference_in_changes_between_members_as_percent_of_their_mean_size": 13.7}, "r²SCAN against HSE06": {"on_each_member's_sign": {"agree": 2, "disagree": 0}, "on_each_pair's_order": {"agree": 1, "disagree": 0}, "mean_difference": 0.65, "mean_absolute_difference_as_percent_of_the_mean_size": 9.1, "mean_absolute_difference_in_changes_between_members_as_percent_of_their_mean_size": 12.0}, "HSEsol against HSE06": {"on_each_member's_sign": {"agree": 2, "disagree": 0}, "on_each_pair's_order": {"agree": 1, "disagree": 0}, "mean_difference": -0.25, "mean_absolute_difference_as_percent_of_the_mean_size": 6.6, "mean_absolute_difference_in_changes_between_members_as_percent_of_their_mean_size": 3.9}}}]}